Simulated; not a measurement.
{"formula": "FrK2H3", "space_group": "P-3m1", "property": "Bader charges", "method": {"name": "r²SCAN+rVV10, with Bader's analysis of the density", "program": "our DFT code", "known_error": "In our tests on over 100 crystals, our DFT code's and VASP's mean charges of an element differed by 0.01 e in the median, and by about 0.3 e at most, in perchlorates, where our DFT code's match a calculation with all the electrons."}, "notes": ["A Bader charge is not an oxidation state: in a salt it's usually smaller, and in an alloy it also counts how the atoms share the space.", "Our own script averages the atoms' charges, and gives any maximum of the density on a bond between two like atoms of a non-metal or metalloid to those atoms.", "The values leave out spin–orbit coupling.", "The remaining notes are on the crystal's structure and ground state.", "Nearly all the compounds of Fr from which the hull is built are copies of like elements' compounds, so a missing competing phase is likelier than usual.", "The gap in r²SCAN+rVV10 is typically 20 to 30% too narrow, by our tests."], "structure": {"cell": {"a": 4.143, "c": 10.304}, "sites": [["Fr", "1a", 0, 0, 0], ["K", "2d", "1/3", "2/3", 0.3472], ["H", "1b", 0, 0, 0.5], ["H", "2d", "1/3", "2/3", 0.8031]], "relaxed_in": "r²SCAN+rVV10", "starting_structure": "a guess, made by putting other elements into another crystal's structure, with its cell estimated from like compounds, by learned potentials and a fit to DFT's volumes"}, "values": {"mean_charges_e": {"Fr": 0.74, "K": 0.79, "H": -0.77}, "mean_basin_volumes_Å3": {"Fr": 43.0, "K": 24.4, "H": 20.4}}, "ground_state": {"method": "r²SCAN+rVV10", "program": "our DFT code", "energy_above_hull_meV_per_atom": 19, "magnetic_order": "none"}, "run_times": {"this_property": ["Our DFT code, r²SCAN+rVV10 single point with Bader charges (6 atoms, 243 k-points): 10 s on 4 vCPUs (Intel Xeon)."]}}